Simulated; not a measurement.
{"property": "local vibrational modes of a defect", "host": "wurtzite GaN", "formula": "GaN", "defect": "P on a site of N paired with an interstitial F", "symbol": "P_N–F_i", "charge": "-1", "space_group_of_the_host": "P6_3mc", "series": ["Local modes of an interstitial F paired with another defect, in wurtzite GaN", "Local modes of P_N–F_i in wurtzite GaN, by charge", "Local modes of P_N–F_i(-1) across hosts"], "method": "Every value is calculated by DFT, and not measured, in the plane-wave PAW program VASP 6.6.1, and is in the meta-GGA r²SCAN unless it's under another method's name. The cell has 72 sites, on the lattice of r²SCAN in our DFT code, with one mean-value k-point, a cutoff of 500 eV and the PAW files F_GW_new, Ga_d_GW, N_GW_new and P_GW. Its charge has a uniform background, and its forces no correction for that. Each run began with a rough one in PBEsol, from neutral atoms, whose mismatch in charge can set off a BRMIX warning there. The form and spin that it starts from were the lowest at this charge in HSE06, in a search of many sites, shapes and spins in our DFT code, on an earlier build, in which this charge is stable for some Fermi levels. That leaves out states whose carrier spreads into the host's bands. Such a search misses a lower form in about 4% of cases. r²SCAN relaxed that start, and moved the light atom (F#1) by ±0.02 Å along three axes. The other force constants began as the perfect supercell's in r²SCAN, with guessed springs for new bonds. Those that a local mode needs were then calculated, by further moves along it, until at least 95% of it lay along calculated moves. That analysis is by our own code. To compare methods, the screened hybrid HSE06 and the GGAs PBEsol and RPBE were each set to relax the defect in that cell, and to move it there along the highest of those modes, up to three (only the highest of a degenerate set), allowing for a small change in their shape. All keep that one lattice. Each method's own would change its values. There is no dispersion term, spin–orbit coupling, temperature or zero-point expansion of the lattice.", "lab_check": "For modes of heavier atoms, r²SCAN passed a check against 45 measured lines in semiconductors, with none in an oxide. It found no mode for one. Its harmonic values of the rest were 2.0% off on average and 9% at worst, and its changes between defects in one host were 8% off, with the right sign in 269 of the 270 that were over 3%. HSE06 was about 2% off, and PBEsol and RPBE 3 to 4% too low. Over both H and heavier atoms, 45 isotope shifts were 4.6% off. Most of the measured lines were read in abstracts, reviews and tables, and no mode in a gap of the host's bands was among them.", "known_error": "In 95 defects in oxides, nitrides and other crystals with wide gaps, a cell of about twice this size changed local modes by 0.5% on average and 2.6% at most, but for one that relaxed otherwise. A 2×2×2 k-mesh changed those of about 120 defects by 0.2% on average and 3% at most. Harder PAW files at 950 eV changed 115 defects' modes by 0.5% on average and 7% at most. Moving every atom changed three defects' by at most 0.2%. A mode near a band's edge can count as local in one cell and not in another, and one can be missed if it's weakly localised, above all in a gap, or if it lies mostly on a displaced neighbour. Under 1,000 cm⁻¹ HSE06's values, which come from its forces, are now and then rough. ", "definitions": "A local mode here lies outside the perfect crystal's phonon bands (over 1% above their top, or in a gap and 2.5% clear of them), and has at least 30% of its kinetic energy on the light atoms and their neighbours. The defect's other atoms may have modes of their own, which are given apart, and only where they were calculated and lie over 2% above the bands. The point group is that of the atoms within about 3 Å of the defect, to 0.05 Å. Modes that it makes degenerate are given as one, at their mean, since the cell's shape and its k-points can split them, and can lower the point group too. Wavenumbers are harmonic unless they're called anharmonic, and are for each element's commonest isotope. Whether a mode shows in infrared absorption or Raman scattering isn't calculated. A light atom's force constants and own wavenumbers are with every other atom held, along its three principal axes, and aren't lines of a spectrum. Its quartiles are those of the wavenumbers among which its kinetic energy along that axis is shared once all atoms move. Inside the host's bands these are rough, since they rest mostly on the perfect crystal's force constants, and are no sharp lines. A small v is a vacancy.", "notes": ["In the search r²SCAN preferred a somewhat different structure, so in r²SCAN this one may be metastable."], "structure_in_r²SCAN": {"shape": "One P lies on a 4-fold site of N, with 4 Ga at 2.15 to 2.24 Å and 1 F at 2.37 Å. One F lies between the sites, with 4 Ga at 1.95 to 2.53 Å, 5 N at 2.33 to 2.47 Å and 1 P at 2.37 Å. Those two atoms are 2.37 Å apart.", "point_group": "Cs", "atoms_Å": {"F#1": "0.000 0.000 0.000", "Ga#2": "0.038 -1.792 -0.760", "Ga#3": "-1.536 0.920 -0.770", "Ga#4": "1.626 0.928 -1.003", "N#5": "-1.701 0.992 1.252", "N#6": "0.019 -1.974 1.255", "P#7": "1.764 0.995 1.234", "N#8": "-1.632 -0.951 -1.473", "Ga#9": "-0.139 1.934 1.897", "Ga#10": "1.629 -1.119 1.900"}, "largest_force_left_eV/Å": 0.007}, "electrons_in_r²SCAN": {"net_spin_μB": 0, "least_gap_within_one_spin_at_the_k_point_eV": 3.19, "energies_of_other_net_spins_above_it_unrelaxed_eV": {"2 μB": 3.27}}, "top_of_the_host's_phonon_bands_in_r²SCAN": "742 cm⁻¹, from the force constants of a perfect cell of 156 sites. Those lack the long-range field of the longest longitudinal optical waves, which may lie higher, or in a gap. Without that field a gap among the optical bands can also close, and a mode in it then isn't listed.", "local_modes": [{"r²SCAN_wavenumber_cm⁻¹": 809, "degeneracy": 1, "lies": "9% above the host's phonon bands", "motion": "It's mostly a motion of other atoms, with under a tenth of its kinetic energy on F#1.", "shares_of_its_kinetic_energy": {"N#6": 0.46, "N#5": 0.41, "F#1": 0.03}, "moves_for_a_longest_of_1": {"F#1": "0.14 0.09 -0.16", "N#5": "-0.77 0.45 0.32", "N#6": "0.02 -0.94 0.34", "N#8": "-0.05 -0.03 -0.12"}, "changes_of_bonds_with_those_moves": {"F#1–Ga#4": -0.24, "F#1–N#5": 1.08, "F#1–N#6": 1.14, "F#1–N#8": 0.16}, "by_method_cm⁻¹": {"r²SCAN": 809, "HSE06": 810, "PBEsol": 784, "RPBE": 797}, "methods'_range_as_%_of_their_mean": 3.3}, {"r²SCAN_wavenumber_cm⁻¹": 801, "degeneracy": 1, "lies": "8% above the host's phonon bands", "motion": "It's mostly a motion of other atoms, with under a tenth of its kinetic energy on F#1.", "shares_of_its_kinetic_energy": {"N#5": 0.43, "N#6": 0.38, "F#1": 0.07}, "moves_for_a_longest_of_1": {"F#1": "0.18 -0.29 -0.01", "N#5": "-0.82 0.44 0.35", "N#6": "0.02 0.88 -0.34"}, "changes_of_bonds_with_those_moves": {"F#1–Ga#2": -0.29, "F#1–Ga#3": 0.29, "F#1–N#5": 1.24, "F#1–N#6": -1.17}, "by_method_cm⁻¹": {"r²SCAN": 801, "HSE06": 800, "PBEsol": 776, "RPBE": 789}, "methods'_range_as_%_of_their_mean": 3.2}, {"r²SCAN_wavenumber_cm⁻¹": 518, "degeneracy": 1, "lies": "in the gap between the host's phonon bands, from 342 to 538 cm⁻¹", "motion": "It's mostly a motion of other atoms, with under a tenth of its kinetic energy on F#1.", "shares_of_its_kinetic_energy": {"N#5": 0.33, "N#6": 0.27, "N#8": 0.02}, "moves_for_a_longest_of_1": {"F#1": "0.10 -0.01 -0.08", "Ga#2": "-0.01 -0.01 -0.08", "Ga#3": "-0.03 0.05 -0.08", "N#5": "0.15 -0.44 0.88", "N#6": "-0.24 0.29 0.82", "P#7": "0.12 0.05 0.02", "N#8": "0.14 -0.18 0.09", "Ga#9": "-0.04 0.01 -0.05", "Ga#10": "-0.01 -0.04 -0.05"}, "changes_of_bonds_with_those_moves": {"F#1–Ga#3": 0.13, "F#1–Ga#4": -0.11, "F#1–N#5": 0.3, "F#1–N#6": 0.22}, "by_method_cm⁻¹": {"r²SCAN": 518, "HSE06": 513, "PBEsol": 501, "RPBE": 506}, "methods'_range_as_%_of_their_mean": 3.4}, {"r²SCAN_wavenumber_cm⁻¹": 511, "degeneracy": 1, "lies": "in the gap between the host's phonon bands, from 342 to 538 cm⁻¹", "motion": "It's mostly a motion of other atoms, with under a tenth of its kinetic energy on F#1.", "shares_of_its_kinetic_energy": {"N#8": 0.68, "N#5": 0.08, "Ga#2": 0.03, "Ga#3": 0.03}, "moves_for_a_longest_of_1": {"Ga#2": "0.07 -0.06 0.02", "Ga#3": "0.02 -0.09 -0.03", "N#5": "0.07 -0.09 0.32", "N#6": "-0.01 -0.03 -0.14", "N#8": "-0.50 0.86 0.01"}, "isotopes_in_r²SCAN": [{"change": "¹⁵N in place of ¹⁴N at N#8", "wavenumber_cm⁻¹": 499, "shift_cm⁻¹": -12.2}]}, {"r²SCAN_wavenumber_cm⁻¹": 451, "degeneracy": 1, "lies": "in the gap between the host's phonon bands, from 342 to 538 cm⁻¹", "motion": "It's mostly a motion of other atoms, with under a tenth of its kinetic energy on F#1.", "shares_of_its_kinetic_energy": {"P#7": 0.7, "Ga#10": 0.17, "Ga#4": 0.03, "Ga#9": 0.03}, "moves_for_a_longest_of_1": {"F#1": "-0.06 -0.14 -0.03", "Ga#4": "0.00 0.02 -0.14", "N#5": "-0.02 0.01 -0.07", "N#6": "0.06 0.01 0.11", "P#7": "0.22 -0.85 0.47", "N#8": "-0.06 0.04 -0.03", "Ga#9": "-0.11 0.08 0.03", "Ga#10": "0.00 0.31 -0.12"}, "changes_of_bonds_with_those_moves": {"F#1–Ga#2": -0.15, "F#1–Ga#4": 0.17, "F#1–P#7": 0.17}}, {"r²SCAN_wavenumber_cm⁻¹": 447, "degeneracy": 1, "lies": "in the gap between the host's phonon bands, from 342 to 538 cm⁻¹", "motion": "It's mostly a motion of other atoms, with under a tenth of its kinetic energy on F#1.", "shares_of_its_kinetic_energy": {"P#7": 0.7, "Ga#9": 0.14, "Ga#4": 0.09}, "moves_for_a_longest_of_1": {"F#1": "-0.20 -0.02 -0.02", "Ga#4": "0.01 0.00 -0.24", "N#5": "0.03 0.05 0.12", "P#7": "-0.59 0.27 0.76", "N#8": "-0.02 -0.06 -0.04", "Ga#9": "0.24 -0.13 -0.12"}, "changes_of_bonds_with_those_moves": {"F#1–Ga#3": -0.17, "F#1–Ga#4": 0.28, "F#1–P#7": 0.24}}, {"r²SCAN_wavenumber_cm⁻¹": 427, "degeneracy": 1, "lies": "in the gap between the host's phonon bands, from 342 to 538 cm⁻¹", "shares_of_its_kinetic_energy": {"F#1": 0.63, "N#5": 0.07, "N#6": 0.06, "N#8": 0.03}, "moves_for_a_longest_of_1": {"F#1": "0.51 -0.86 0.03", "Ga#2": "-0.01 0.06 0.03", "Ga#3": "-0.05 0.03 -0.03", "N#5": "0.09 0.02 -0.36", "N#6": "-0.05 -0.06 0.34", "P#7": "-0.05 0.09 0.02", "N#8": "-0.13 0.23 0.00"}, "changes_of_bonds_with_those_moves": {"F#1–Ga#2": -0.85, "F#1–Ga#3": 0.89, "F#1–N#5": 0.47, "F#1–N#6": -0.51}, "direction_of_F#1's_move": "88° from the c axis"}, {"r²SCAN_wavenumber_cm⁻¹": 418, "degeneracy": 1, "lies": "in the gap between the host's phonon bands, from 342 to 538 cm⁻¹", "shares_of_its_kinetic_energy": {"F#1": 0.61, "Ga#2": 0.06, "P#7": 0.06, "Ga#3": 0.06, "N#8": 0.05}, "moves_for_a_longest_of_1": {"F#1": "0.64 0.41 0.65", "Ga#2": "-0.01 -0.15 -0.08", "Ga#3": "-0.13 0.06 -0.08", "Ga#4": "0.03 0.02 -0.08", "N#5": "-0.05 0.00 -0.07", "N#6": "-0.02 -0.04 -0.09", "P#7": "0.14 0.07 0.19", "N#8": "0.24 0.12 0.21"}, "changes_of_bonds_with_those_moves": {"F#1–Ga#2": 0.78, "F#1–Ga#3": 0.73, "F#1–Ga#4": -0.29, "F#1–P#7": -0.76, "F#1–N#8": 0.66}, "direction_of_F#1's_move": "49° from the c axis"}, {"r²SCAN_wavenumber_cm⁻¹": 353, "degeneracy": 1, "lies": "in the gap between the host's phonon bands, from 342 to 538 cm⁻¹", "motion": "It mainly stretches Ga#4–F#1.", "shares_of_its_kinetic_energy": {"F#1": 0.25, "Ga#2": 0.05, "Ga#3": 0.04, "Ga#4": 0.04}, "moves_for_a_longest_of_1": {"F#1": "-0.74 -0.41 0.53", "Ga#2": "0.05 -0.22 -0.05", "Ga#3": "-0.11 0.16 -0.11", "Ga#4": "0.12 0.13 -0.12", "N#5": "-0.06 0.05 0.13", "N#6": "0.02 -0.03 0.09", "P#7": "-0.01 -0.04 -0.17", "N#8": "-0.07 -0.05 -0.05", "Ga#9": "-0.05 0.10 0.02", "Ga#10": "0.00 -0.11 0.06"}, "changes_of_bonds_with_those_moves": {"F#1–Ga#4": 1.2, "F#1–N#5": -0.52, "F#1–N#6": -0.55, "F#1–P#7": 0.34, "F#1–N#8": -0.24}, "direction_of_F#1's_move": "58° from the c axis"}], "light_atoms_in_r²SCAN": [{"atom": "F#1", "neighbours_Å": {"Ga#2": 1.947, "Ga#3": 1.95, "Ga#4": 2.124, "N#5": 2.333, "N#6": 2.339, "P#7": 2.372, "N#8": 2.395}, "principal_axes": [{"axis": "0.51 -0.86 0.00", "force_constant_eV/Å²": 17.0, "own_wavenumber_cm⁻¹": 493, "quartiles_cm⁻¹": [430, 430, 530]}, {"axis": "0.75 0.44 0.49", "force_constant_eV/Å²": 15.0, "own_wavenumber_cm⁻¹": 463, "quartiles_cm⁻¹": [420, 420, 420]}, {"axis": "0.42 0.25 -0.87", "force_constant_eV/Å²": 10.1, "own_wavenumber_cm⁻¹": 379, "quartiles_cm⁻¹": [320, 330, 350]}]}], "bonds_by_method_Å": {"mean from F#1 to Ga#2 and Ga#3": {"r²SCAN": 1.948, "HSE06": 1.95, "PBEsol": 1.962, "RPBE": 1.979}}, "host_crystal": {"primitive_cell_Å": ["3.1839 0.0000 0.0000", "-1.5920 2.7574 0.0000", "0.0000 0.0000 5.1846"], "supercell_matrices": {"72 sites": [[-2, 1, 1], [2, -1, 1], [3, 3, 1]]}}, "run_times": ["r²SCAN relaxation, force constants and local modes, in VASP, in the small cell (73 atoms): 8,591 s on 16 vCPUs (AMD EPYC).", "HSE06 relaxation and displacements, in VASP, in the small cell (73 atoms): 2,828 s on 32 vCPUs (AMD EPYC).", "PBEsol relaxation and displacements, in VASP, in the small cell (73 atoms): 602 s on 16 vCPUs (AMD EPYC).", "RPBE relaxation and displacements, in VASP, in the small cell (73 atoms): 837 s on 16 vCPUs (AMD EPYC).", "r²SCAN single point at another spin, in VASP, in the small cell (73 atoms): 226 s on 16 vCPUs (AMD EPYC)."]}